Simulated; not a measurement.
{"formula": "Al(TeO3)F", "space_group": "P2_1/c", "property": "dielectric response", "method": {"name": "r²SCAN perturbation theory, at 0 K", "program": "dft", "known_error": "In our tests against measurements, in r²SCAN, electronic permittivities of main-group and closed-shell compounds were typically 4% too high (65 crystals), and static ones under 20 were 4% off (85, mostly measured at room temperature)."}, "notes": ["The indices and the reflectance, at normal incidence, hold well below the gap and above the vibrations, and the polarisability is by Clausius and Mossotti's relation. A single permittivity is a mean over directions, and the single index and the reflectance follow from the mean electronic permittivity. The principal indices are listed lowest first, and the birefringence is their spread.", "Tensors have x along a and y in the plane of a and b, and a Born tensor is that of the atom at its site's listed position, with a row for each direction of the field. An element's sites are numbered in the structure's order.", "The listed frequencies are harmonic, at Γ and transverse, with each degenerate set given once. Stability away from Γ wasn't calculated.", "The values leave out spin–orbit coupling.", "The remaining notes are on the crystal's structure and ground state.", "The gap in r²SCAN is typically 20 to 30% too narrow, by our tests.", "With spin–orbit coupling a gap in r²SCAN is usually too narrow, so it needn't be nearer the real one than the gap without."], "values": {"static_permittivity": 9.74, "electronic_permittivity": 3.55, "ionic_permittivity": 6.19, "refractive_index": 1.88, "principal_refractive_indices": [1.832, 1.854, 1.961], "birefringence": 0.13, "reflectance_below_the_gap": 0.094, "electronic_polarisability_Å3_per_formula_unit": 8.0, "static_permittivity_tensor": [[10.1, 0, -1.9], [0, 8.21, 0], [-1.9, 0, 10.9]], "electronic_permittivity_tensor": [[3.73, 0, -0.18], [0, 3.36, 0], [-0.18, 0, 3.55]], "born_charges_e": [{"site": "Al", "mean": 3.33, "tensor": [[3.23, 0.1, 0.14], [-0.26, 3.01, -0.06], [-0.14, 0.02, 3.75]]}, {"site": "Te", "mean": 3.96, "tensor": [[4.43, -0.65, -0.36], [-0.39, 3.73, -0.44], [-0.41, -0.39, 3.72]]}, {"site": "O1", "mean": -1.82, "tensor": [[-1.77, -0.58, -0.42], [-0.63, -1.58, 0], [-0.3, -0.18, -2.12]]}, {"site": "O2", "mean": -2.08, "tensor": [[-2.35, -0.76, 0.84], [-0.38, -1.59, 0.01], [1.16, 0.37, -2.3]]}, {"site": "O3", "mean": -2.03, "tensor": [[-2.31, 1.5, 0.06], [1.0, -2.2, -0.11], [-0.08, 0.06, -1.59]]}, {"site": "F", "mean": -1.35, "tensor": [[-1.23, 0, -0.26], [0.02, -1.37, 0.08], [-0.23, 0.03, -1.46]]}], "infrared_active_frequencies_cm-1": [85, 93, 151, 164, 178, 208, 213, 222, 255, 272, 275, 283, 289, 318, 327, 369, 387, 409, 411, 435, 460, 496, 503, 518, 532, 555, 629, 631, 682, 720, 731, 788, 789], "permittivity_that_each_adds": [0.57, 0.11, 0.0, 0.32, 0.39, 0.03, 0.07, 0.05, 0.27, 0.08, 0.82, 0.02, 0.01, 0.0, 0.2, 0.24, 0.34, 0.16, 0.1, 0.44, 0.0, 0.33, 0.02, 0.04, 0.35, 0.35, 0.15, 0.47, 0.02, 0.0, 0.15, 0.0, 0.07], "other_optical_frequencies_cm-1": [92, 106, 131, 132, 158, 158, 186, 212, 222, 234, 268, 273, 298, 314, 332, 339, 350, 353, 372, 384, 420, 453, 462, 466, 502, 504, 534, 566, 570, 585, 709, 717, 728, 803, 808, 823], "highest_polar_longitudinal_frequency_cm-1": 836}, "structure": {"cell": {"a": 5.051, "b": 4.874, "c": 12.365, "beta": 106.39}, "sites": [["Al", "4e", 0.1043, 0.2466, 0.0669], ["Te", "4e", 0.3225, 0.1925, 0.8316], ["O", "4e", 0.0752, 0.0758, 0.696], ["O", "4e", 0.1102, 0.0627, 0.9296], ["O", "4e", 0.4507, 0.1245, 0.1504], ["F", "4e", 0.226, 0.5596, 0.0105]], "relaxed_in": "r²SCAN", "starting_structure": "a guess, made by putting other elements into another crystal's structure, and relaxing or resizing it with learned potentials"}, "ground_state": {"method": "r²SCAN", "program": "dft", "energy_above_hull_meV_per_atom": 0, "magnetic_order": "none"}, "notes_on_the_results": {"notes": ["Of the 6.19 that the ions add to the mean permittivity, 0.82 comes from the vibration at 275 cm⁻¹ (kinetic energy 70% O, 16% F and 13% Te) and 0.57 from that at 85 cm⁻¹ (56% Te, 20% O, 14% Al and 10% F). The polar vibrations' mean frequency, weighted by what each adds and taken over inverse squares, is 202 cm⁻¹.", "The lowest optical vibration's kinetic energy is 56% Te, 20% O, 14% Al and 10% F, and the highest one's 91% O.", "The structure's symmetry forbids piezoelectricity."]}, "run_times": {"this_property": ["r²SCAN DFPT Γ-point phonons, permittivity and Born charges with their ground state (24 atoms, 32 k-points, further k-points of its own for the field's response): 53 s on 16 vCPUs (Intel Xeon)."]}}